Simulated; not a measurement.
{"what": "the Zr 3d XPS line, atom by atom", "series": ["the Zr 3d line in this stack, by the atom's bonds and depth, with typical atoms of the commonest and the most unlike bondings", "the core lines of orthorhombic Hf₀.₅Zr₀.₅O₂(100) on amorphous SiO₂ and of stacks of the same bonding, by the share of Zr among Hf and Zr"], "stack": "orthorhombic Hf₀.₅Zr₀.₅O₂(100) on amorphous SiO₂", "model": "The clean cell has 261 atoms and is 11.3 × 11.3 Å in the plane. It repeats 13 Å of orthorhombic Hf₀.₅Zr₀.₅O₂ and 13 Å of amorphous SiO₂, with no vacuum. The periodic stack has 13 Å of orthorhombic Hf₀.₅Zr₀.₅O₂(100), at its own lattice, and 13 Å of amorphous SiO₂, with two abrupt interfaces and no hydrogen. The crystal's longest axis is normal to the interfaces, so it is polarised along them, and not across them. The glass was melted and quenched between the crystal's faces, with springs to keep the crystal whole, on the learned potential NEP89, and then annealed on the learned potential PET-MAD, while a restraint kept the layers from polarising along the normal. This one was chosen from 8 that r²SCAN relaxed, by their energies, gaps, built-in fields and odd coordinations. It was made with Hf, of which Zr then replaced half, in an ordered pattern. r²SCAN aged it by keeping whichever of 252 local disturbances lowered it, and relaxed its atoms and its period. It is one model of many possible local structures.", "method": "XPS binding energies by ΔSCF in VASP 6.6.1, with plane waves to 420 eV and PAW potentials, in the screened hybrid HSE06, the meta-GGA r²SCAN and the GGA PBEsol, each self-consistent. A binding energy is the total energy with one core electron taken from one atom, less the ground state's, with the atoms held. The valence electrons relax about the hole. The hole is spherical and has no spin, and the other core electrons are frozen, so there are no multiplets, spin–orbit splittings, satellites or widths. The structures were relaxed beforehand in our DFT code's HSE06. The runs have the one k-point (¼, ¼, ¼). The electron leaves the cell, and the hole's periodic images are removed by this study's own solution of Komsa and Pasquarello's model, with the layers' calculated optical permittivities. That leaves a lone hole at its nearest interface, with the thick layer on each side going on for ever, and with any layer of under 8.5 Å between them as it is. No layer has free carriers. The PAW files are Hf_sv_GW, O, Si_GW and Zr_sv. VASP's warning from BRMIX comes once, as a charged cell's run starts from neutral atoms' densities, and is harmless there. Where mixing didn't settle, a run went on by direct minimisation, and any error from FEXCP is that first try's.", "known_errors": "Against measurements, this study's HSE06 values (r²SCAN's at metals) were off on average by 0.32 eV (28.4%) in 55 shifts of atoms at interfaces or defects (with the right sign in 50 of the 51 of 0.3 eV or more), 0.33 eV (12.1%) in 16 shifts between layers (with the right sign in 16 of the 16 of 0.3 eV or more) and 0.42 eV (42% of a typical shift of 1 eV) in 38 lines counted from another element's or from a metal's Fermi level. Our marks are 25% with nine right signs in ten for each of the first two groups, and 0.5 eV for the third. By those, the first misses. Without GeO₂'s values, whose miss led us to change Ge's PAW file, the first group was 0.29 eV (26.6%) off, and the first misses. 49 more measured values have no calculated one. A measured peak's assignment to a bonding is itself often inferred, and some were measured on another shell, as Ga's and Ge's 3d. As a test of the frozen core, HSE06's shifts between gas molecules were set against all-electron ΔSCF in PySCF: Zr 3d was, in one shift, 0.09 eV (4%) too large. In r²SCAN, a cell of twice the area moved six shifts in three clean stacks by up to 0.04 eV (4% of a shift of 1 eV), and a 4 × 4 mesh of k-points by up to 0.01. A shift between two layers includes this model's interface dipole. Its error can only be judged from the band offsets, which have the functional's own error too.", "conventions": "A shift is positive where the binding energy is higher, and counts from a layer's mean line in the clean stack: Zr 3d from that of the orthorhombic Hf₀.₅Zr₀.₅O₂. A mean line is that of the layer's regular inner atoms, with their mean initial state and the mean screening of up to three of them. A shift's initial-state part is that of the core's Kohn–Sham level in the ground state, and its final-state part is the rest, which comes from how the hole is screened. Each binding energy is calculated as a difference from the same line in a gas. A shift uses no measured value. The valence edge of orthorhombic Hf₀.₅Zr₀.₅O₂ is its bulk's, at the layer's middle in the clean stack, in each functional's own bands, and a crystal's includes spin–orbit coupling. Its distance from this cell's last filled level is our DFT code's, with r²SCAN's for PBEsol. A measurement from the Fermi level is higher by that level's height over the edge. An IAO charge is an atom's charge in our DFT code's intrinsic atomic orbitals, in HSE06, without the hole. Atoms keep their numbers in the clean stack. A depth counts from the plane that divides two layers, which an interface's own atoms can lie on either side of. Interface 1 is orthorhombic Hf₀.₅Zr₀.₅O₂(100) under amorphous SiO₂. Interface 2 is orthorhombic Hf₀.₅Zr₀.₅O₂(100) over amorphous SiO₂.", "mean_lines": [{"line": "Zr 3d", "layer": "orthorhombic Hf₀.₅Zr₀.₅O₂", "inner_atoms": 15, "of_which_a_hole_counts_in_the_mean": 3, "shift_eV": "the zero", "Zr 3d binding energy from the valence edge of orthorhombic Hf₀.₅Zr₀.₅O₂, less that of gaseous ZrF₄ from the vacuum, eV": {"HSE06": -11.93, "r²SCAN": -11.14, "PBEsol": -10.85}, "standard_deviation_of_their_initial_state_shifts_in_PBEsol_eV": 0.07, "slope_of_the_layer's_initial_state_shifts_along_z_in_PBEsol_eV_per_nm": 0.14, "part of the line that is screening by the other layers, in the continuum model, eV": 0.05}], "atoms_with_a_hole": [{"atom": "Zr4", "place": "1.0 Å into the orthorhombic Hf₀.₅Zr₀.₅O₂ from interface 2", "bonds_angstrom": {"O122": 2.019, "O208": 2.041, "O200": 2.179, "O109": 2.202, "O113": 2.235, "O143": 2.251, "O248": 2.327}, "iao_charge": 1.66, "Zr 3d shift, eV": {"HSE06": 0.02, "r²SCAN": 0.02, "PBEsol": 0.03}, "parts_of_PBEsol's_shift_eV": {"initial_state": -0.1, "final_state": 0.13}}, {"atom": "Zr5", "place": "1.2 Å into the orthorhombic Hf₀.₅Zr₀.₅O₂ from interface 2", "bonds_angstrom": {"O123": 1.997, "O249": 2.023, "O203": 2.048, "O116": 2.052, "O144": 2.086, "O104": 2.231}, "iao_charge": 1.63, "Zr 3d shift, eV": {"HSE06": -0.25, "r²SCAN": -0.24, "PBEsol": -0.21}, "parts_of_PBEsol's_shift_eV": {"initial_state": -0.44, "final_state": 0.23}}, {"atom": "Zr25", "place": "6.3 Å into the orthorhombic Hf₀.₅Zr₀.₅O₂ from interface 2", "bonds_angstrom": {"O55": 2.037, "O65": 2.117, "O88": 2.13, "O67": 2.131, "O53": 2.17, "O78": 2.245, "O79": 2.255}, "iao_charge": 1.61, "Zr 3d shift, eV": {"HSE06": -0.01, "r²SCAN": -0.01, "PBEsol": -0.01}, "parts_of_PBEsol's_shift_eV": {"initial_state": -0.01, "final_state": 0.0}}, {"atom": "Zr22", "place": "6.3 Å into the orthorhombic Hf₀.₅Zr₀.₅O₂ from interface 2", "bonds_angstrom": {"O51": 2.027, "O64": 2.077, "O61": 2.092, "O54": 2.157, "O89": 2.167, "O72": 2.254, "O80": 2.369}, "iao_charge": 1.61, "Zr 3d shift, eV": {"HSE06": -0.02, "r²SCAN": -0.01, "PBEsol": -0.01}, "parts_of_PBEsol's_shift_eV": {"initial_state": -0.02, "final_state": 0.01}}, {"atom": "Zr21", "place": "6.3 Å into the orthorhombic Hf₀.₅Zr₀.₅O₂ from interface 2", "bonds_angstrom": {"O58": 2.034, "O59": 2.125, "O69": 2.143, "O66": 2.149, "O85": 2.171, "O74": 2.254, "O77": 2.258}, "iao_charge": 1.62, "Zr 3d shift, eV": {"HSE06": 0.07, "r²SCAN": 0.07, "PBEsol": 0.06}, "parts_of_PBEsol's_shift_eV": {"initial_state": 0.07, "final_state": -0.01}}], "agreement_of_the_functionals_on_those_shifts": {"margin": 0.1, "all methods": {"on_each_atom's_sign": {"agree": 1, "disagree": 0, "too_close_to_tell": 4}, "on_each_pair's_order": {"agree": 4, "disagree": 0, "too_close_to_tell": 6}}, "r²SCAN against HSE06": {"on_each_atom's_sign": {"agree": 1, "disagree": 0, "too_close_to_tell": 4}, "on_each_pair's_order": {"agree": 4, "disagree": 0, "too_close_to_tell": 6}, "mean_difference": 0.004, "mean_absolute_difference_as_percent_of_the_mean_size": null, "mean_absolute_difference_in_changes_between_atoms_as_percent_of_their_mean_size": 4.4}, "PBEsol against HSE06": {"on_each_atom's_sign": {"agree": 1, "disagree": 0, "too_close_to_tell": 4}, "on_each_pair's_order": {"agree": 4, "disagree": 0, "too_close_to_tell": 6}, "mean_difference": 0.01, "mean_absolute_difference_as_percent_of_the_mean_size": null, "mean_absolute_difference_in_changes_between_atoms_as_percent_of_their_mean_size": 16.2}}, "PBEsol's initial-state shifts of all the Zr atoms, with no hole": [{"layer": "orthorhombic Hf₀.₅Zr₀.₅O₂", "bonded_to": "six O", "atoms": 1, "mean_eV": -0.44}, {"layer": "orthorhombic Hf₀.₅Zr₀.₅O₂", "bonded_to": "seven O", "atoms": 24, "mean_eV": -0.06, "range_eV": [-0.74, 0.17]}], "median minutes for one hole on 32 CPUs, with each functional starting from the last one's orbitals": {"PBEsol": 7.1, "r²SCAN": 7.7, "HSE06": 46.0}, "run_times": ["single points of the ground state in VASP, in PBEsol, then r²SCAN, then HSE06 (261 atoms): 6,824 s on 32 vCPUs (AMD EPYC).", "single points with a core hole in VASP, in PBEsol, then r²SCAN, then HSE06, 5 runs (261 atoms): 3,036 to 4,419 s each on 32 vCPUs (AMD EPYC, Intel Xeon)."]}